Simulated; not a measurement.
{"formula": "CaIrSiN", "space_group": "P4/nmm", "property": "plasma frequency and Fermi velocity", "method": {"name": "r²SCAN", "program": "The DFT code and BoltzTraP2 26.3.1", "known_error": "In our tests on 28 metals, its plasma frequencies missed the measured ones by 13% in the median and were mostly too high, most of all in the magnets Fe and FeSn, at 1.7 and 2.6 times the measured."}, "notes": ["BoltzTraP2 interpolated the bands from 164 irreducible k-points. The sums over the Fermi surface are at 300 K, without spin–orbit coupling. The plasma frequency is Drude's, unscreened. All electrons are taken to have one mean free path λ, which isn't calculated. Correlations that make electrons heavier are left out."], "structure": {"origin_choice": 2, "cell": {"a": 3.918, "c": 8.265}, "sites": [["Ca", "2c", 0.25, 0.25, 0.3591], ["Ir", "2a", 0.75, 0.25, 0], ["Si", "2c", 0.25, 0.25, 0.8412], ["N", "2c", 0.25, 0.25, 0.6386]], "relaxed_in": "r²SCAN", "starting_structure": "a guess, made by putting other elements into another crystal's structure, and relaxing or resizing it with learned potentials"}, "values": {"plasma_frequency_eV": 2.45, "rms_fermi_velocity_1e5_m_per_s": 5.13, "resistivity_times_mean_free_path_1e-16_ohm_m2": 49.1, "lowest_plasma_frequency_eV": 1.17, "highest_plasma_frequency_eV": 2.89, "resistivity_times_mean_free_path_along_best_axis_1e-16_ohm_m2": 36.9, "resistivity_times_mean_free_path_along_worst_axis_1e-16_ohm_m2": 145}, "ground_state": {"method": "r²SCAN", "program": "dft", "energy_above_hull_meV_per_atom": 0, "magnetic_order": "none"}, "notes_on_the_results": {"notes": ["The plasma frequency is 2.89 eV in the ab plane and 1.17 along c, with a root mean square of 2.45. On their own k-mesh, these sums have 0.14 states per eV and atom at the Fermi level.", "The resistivity times λ is 36.9 × 10⁻¹⁶ Ω m² in the ab plane and 145 along c, with a harmonic mean of 49.1."]}, "run_times": {"this_property": ["r²SCAN single point with band energies, 2 runs (8 atoms, 384 k-points): 12 s (bands at 72 k-points) and 15 s (bands at 164 k-points) on 4 vCPUs (AMD EPYC).", "r²SCAN single point with band energies (8 atoms, 384 k-points, bands at 320 k-points): 12 s on 16 vCPUs (AMD EPYC).", "BoltzTraP2, band interpolation and Boltzmann transport, 2 runs (8 atoms, 4 bands): 5 s (72 irreducible k-points) and 6 s (164 irreducible k-points) on 4 vCPUs (AMD EPYC).", "Together these used 5.7 vCPU-minutes."]}}